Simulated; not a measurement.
{"series": "The size of a vacancy of Ga in crystals with a gap, at the charge -1", "what_changes": "the host", "about": "These values are gathered from the members' own records, and the series may have further members that aren't given here. A pair of members is compared in the methods that have both. The methods disagree on it if two put it in opposite orders, each by more than any stated margin, and it's otherwise too close to tell if one is within that margin. Signs are counted likewise. A percentage is null where the mean size is within the margin. Agreement between methods doesn't show that they're right.", "quantities": [{"quantity": "the relaxation volume with the Fermi level tied to the valence band's edge, in Å³", "methods_and_checks": ["Plane-wave PAW DFT, from supercells' stresses, with each method on its own lattice. Against measurements, and as a share of their mean size, HSE06 missed the volumes of 12 dopants in Si, Ge, GaAs and diamond by 20% on average, the pressure shifts of 16 levels in Si, Ge, GaAs and InP by 19%, and the traceless dipoles of 6 defects in Si and diamond by 26%, with every clear sign right. Most of those levels' shifts are largely the band's own. No other host was checked, and so no oxide or nitride."], "members": [{"member": "In0.5Ga0.5As ordered in (001) planes", "HSE06": -9.3, "DD-r²SCAN": -10.4, "r²SCAN": -13.9}, {"member": "wurtzite GaN", "HSE06": 3.5, "DD-r²SCAN": 3.2, "r²SCAN": 2.3}, {"member": "zinc-blende GaAs", "HSE06": -11.7, "DD-r²SCAN": -11.5, "r²SCAN": -13.6}, {"member": "zinc-blende GaP", "HSE06": -8.2, "DD-r²SCAN": -8.0, "r²SCAN": -9.6}, {"member": "zinc-blende GaSb", "HSE06": -22.7, "DD-r²SCAN": -21.6, "r²SCAN": -22.6}], "agreement": {"margin": 0.7, "all methods": {"on_each_member's_sign": {"agree": 5, "disagree": 0}, "on_each_pair's_order": {"agree": 9, "disagree": 0, "too_close_to_tell": 1}}, "DD-r²SCAN against HSE06": {"on_each_member's_sign": {"agree": 5, "disagree": 0}, "on_each_pair's_order": {"agree": 10, "disagree": 0}, "mean_difference": 0.02, "mean_absolute_difference_as_percent_of_the_mean_size": 5.2, "mean_absolute_difference_in_changes_between_members_as_percent_of_their_mean_size": 8.8}, "r²SCAN against HSE06": {"on_each_member's_sign": {"agree": 5, "disagree": 0}, "on_each_pair's_order": {"agree": 9, "disagree": 0, "too_close_to_tell": 1}, "mean_difference": -1.8, "mean_absolute_difference_as_percent_of_the_mean_size": 16.6, "mean_absolute_difference_in_changes_between_members_as_percent_of_their_mean_size": 18.1}}}]}